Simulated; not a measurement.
{"reaction": "SnCl4 + AlH(CH3)2 → SnHCl3 + Al(CH3)2Cl", "what": "Exchange of ligands in the gas: Cl on Sn changes places with H on the Al of AlH(CH3)2.", "about": "One reaction of two uncharged molecules in the gas. The first is a precursor for atomic layer or chemical vapour deposition, a fragment of one or the product of its earlier exchanges, and the other a co-reactant, etchant, by-product or radical that it may meet. Such reactions run where doses overlap, and are only analogues of those on a surface. The reaction was listed by rule, so the same pair may react faster in another way, and its molecules may never have been made. Each is taken as a monomer, though some, such as BH3 and many of Al's, dimerise. Formulas show which atoms are joined, and no multiple bonds.", "method": {"program": "PySCF 2.15.1, in Gaussian basis sets with density fitting. Elements beyond Kr have scalar-relativistic core potentials, and lighter ones no relativity.", "search": "The learned potential OrbMol-v2 searched each molecule's shapes, conformers and spins. It sought the path from random guesses with the bonds half made, and by drawing the free molecules together, and followed each saddle down on both sides. Isomers of one complex are taken to interconvert freely.", "structures": "The lowest few forms of each molecule and the lowest path's saddles were relaxed in ωB97X-D3(BJ), in def2-TZVP with def2-SVP on C and H. So were that path's intermediates, and the reactants' complex and the deepest one where the potential binds them by over 34 kJ/mol, in one whole spin. That functional also gave the harmonic vibrations (by finite differences), the dipoles, the Mayer bond orders and the Hirshfeld charges, whose free atoms are spherical, spin-restricted Hartree–Fock ones.", "energies": "Single points on those structures in def2-TZVPD, with no counterpoise correction. ωB97M-V is the main method, and each molecule has the spin that is lowest in it. Open shells are unrestricted, and so is a singlet saddle, pair's complex or molecule with a partly filled d shell, where ωB97X-D3(BJ) finds that lower. Those states were tested for stability only in that functional, from which the others start. The d⁰ molecules of Cr, Ru and Os were tested too, unless a doubt says otherwise, but are taken as open shells only where all four functionals prefer that by 8 kJ/mol or more, since exact exchange favours it. Other singlet molecules are restricted and untested. r²SCAN has no exact exchange, and usually puts barriers too low. Spin–orbit coupling is left out, but for the levels of free O, OH and halogen atoms, which are from separate first-order PBE0 runs in our DFT code.", "CCSD(T)": "On restricted Hartree–Fock orbitals with a frozen core, in def2-TZVPP, plus MP2's change on going to def2-QZVPP. It isn't extrapolated to a complete basis. Transition metals' outer s and p shells, and the d shells of Ga to Br and In to I, are correlated in these valence bases with no counterpoise correction, which overbinds their saddles and complexes (by up to 26 kJ/mol, or 39%, in a few tests in MP2).", "thermal_terms": "Ideal gases at 1 bar, of rigid rotors with unscaled harmonic vibrations, each in one conformer. The entropy of modes under about 100 cm⁻¹ is damped by Grimme's formula. All the methods share these terms.", "rates": "Transition-state theory from the free reactants over each saddle, with Eckart's tunnelling. That is in series with their meeting, as hard spheres 5 Å across, and with the products' parting, by detailed balance with such a meeting (or for a single product, with its falling apart at kT/h). They're forward rates, in the limit of high pressure, with any complex in a steady state. An error of 10 kJ/mol changes one eightfold at 300 °C. The shared entropies' error can be tenfold too, and isn't in the spread."}, "known_errors": ["Against measurements on small molecules, ωB97M-V missed three of our five marks. Its reaction enthalpies are off by 7 kJ/mol on average (8%) in 27 cases with no transition metal, which passed, and by 20 (24%) in 14 with one, which missed. Its 16 rates of abstraction are off threefold on average, which passed. Its 12 other rates are off twentyfold, and their changes between like cases by 106%, which missed. The worst are its only two of transition metals: Ti(NMe2)4 with NH3 is ten million times too slow, for no known reason, and Fe(CO)4 with H2, which changes spin, 20,000 times too fast. Its 20 activation energies are off by 7 kJ/mol (42%), which missed. In that order CCSD(T), which lacks that Ti case, is off by 6%, 16%, elevenfold, eightfold and 21%. Four more cases have no calculated rate. Nearly all the rates are of silanes and germanes, and none is of Mo, W, Ru, Rh or Ir, nor of an exchange between centres, a silylation, an addition to an oxo or a transfer of O.", "In 47 random cases with a rate, most of them small, a separate search from other random starts gave one over ten times higher in 1 (2%), by 300,000 times, and over ten times lower in 2.", "DFT refines only the potential's lowest saddle for a stage, unless that fails. "], "molecules": {"SnCl4": {"spin": "singlet", "reacting_bonds": ["Sn–Cl 2.28 Å, order 1.04"], "charges_e": ["Sn +0.56"], "dipole_D": 0.02, "symmetry_number": 12}, "AlH(CH3)2": {"spin": "singlet", "reacting_bonds": ["Al–H 1.59 Å, order 0.94"], "charges_e": ["Al +0.55"], "dipole_D": 0.75, "symmetry_number": 2}, "SnHCl3": {"spin": "singlet", "reacting_bonds": ["Sn–H 1.69 Å, order 0.91"], "charges_e": ["Sn +0.55"], "dipole_D": 2.09, "symmetry_number": 3}, "Al(CH3)2Cl": {"spin": "singlet", "reacting_bonds": ["Al–Cl 2.11 Å, order 1.14"], "charges_e": ["Al +0.58"], "dipole_D": 2.18, "symmetry_number": 2}}, "reaction_enthalpy_at_298_K_kJ_mol": {"ωB97M-V": -104.9, "PW6B95-D3(BJ)": -103.0, "PBE0-D3(BJ)": -103.8, "r²SCAN-D4": -105.4, "CCSD(T)": -101.7, "range": "3.7 kJ/mol, 4% of their mean size", "signs": "agree"}, "of_which_zero_point_kJ_mol": 3.3, "reaction_entropy_at_298_K_J_mol_K": 12.3, "ωB97M-V_reaction_free_energy_at_1_bar_kJ_mol": {"100 °C": -109.7, "200 °C": -111.2, "300 °C": -112.7, "400 °C": -114.3}, "paths": [{"whole_spin": "singlet", "tries": 64, "path": "The lowest found. A lower one may exist.", "stages": [{"no_barrier": "On the potential the free reactants can fall together into the products' complex with no barrier. ωB97X-D3(BJ) single points at 20 places on that approach, from +2 to -121 kJ/mol over those molecules in their lowest spins, show none over 4 kJ/mol, though one between two of them wouldn't show, and that functional and basis tend to bind more than ωB97M-V does."}], "lowest_complexes_found": [{"what": "the products' complex", "enthalpy_over_the_free_reactants_at_298_K_kJ_mol": {"ωB97M-V": -150.6, "PW6B95-D3(BJ)": -150.7, "PBE0-D3(BJ)": -151.6, "r²SCAN-D4": -152.0, "range": "1.4 kJ/mol, 1% of their mean size", "signs": "agree"}, "entropy_at_298_K_J_mol_K": -155.4, "parting": ["Sn–Cl 2.85 Å, order 0.33", "Al–H 3.79 Å, order 0.00"], "forming": ["Sn–H 1.68 Å, order 0.91", "Al–Cl 2.21 Å, order 0.81"], "other_bonds_between_the_two": ["Cl–Al 2.41 Å, order 0.46"], "charge_on_the_first_reactants_atoms_e": -0.05}]}], "rates": {"no_saddle": "The methods enter only by the reaction's free energy, so their agreement says nothing of the rate's error.", "°C": [100, 200, 300, 400], "log10_rate_constant_cm3_per_molecule_and_s": {"hard spheres": [-9.5, -9.4, -9.4, -9.4]}, "ωB97M-V_log10_chance_per_collision": [0.0, 0.0, 0.0, 0.0], "ωB97M-V_limited_at_300_°C_by": "the reactants' meeting, so this is only a ceiling, and the need to line up can make the real rate far lower"}, "run_times": ["search over shapes, conformers and spins, with the learned potential OrbMol-v2, 4 runs (5 to 10 atoms): 13 to 28 s each on 4 vCPUs (AMD EPYC, Intel Xeon).", "ωB97X-D3(BJ) relaxations and vibrations, and single points in four functionals, in PySCF, 2 runs (5 atoms): 115 to 148 s each on 8 vCPUs (Intel Xeon).", "ωB97X-D3(BJ) relaxations and vibrations, and single points in four functionals, in PySCF, 2 runs (10 atoms): 106 to 141 s each on 4 vCPUs (AMD EPYC).", "search for a reaction's path, with the learned potential OrbMol-v2 (15 atoms): 363 s on 16 vCPUs (AMD EPYC).", "ωB97X-D3(BJ) single points along a path, in PySCF (15 atoms): 337 s on 8 vCPUs (AMD EPYC).", "ωB97X-D3(BJ) relaxation of a complex, its vibrations, and single points in four functionals, in PySCF (15 atoms): 1,192 s on 8 vCPUs (AMD EPYC).", "CCSD(T) in a triple-zeta basis, and MP2 in that and a quadruple-zeta one, in PySCF, 3 runs (5 to 10 atoms): 93 to 290 s each on 8 vCPUs (AMD EPYC).", "CCSD(T) in a triple-zeta basis, and MP2 in that and a quadruple-zeta one, in PySCF (10 atoms): 158 s on 4 vCPUs (AMD EPYC)."]}